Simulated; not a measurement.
{"series": "Clusters of 2 Pt atoms", "what_changes": "the substrate", "about": "These values are gathered from the members' own records, and the series may have further members that aren't given here. A pair of members is compared in the methods that have both. The methods disagree on it if two put it in opposite orders, each by more than any stated margin, and it's otherwise too close to tell if one is within that margin. Signs are counted likewise. A percentage is null where the mean size is within the margin. Agreement between methods doesn't show that they're right.", "quantities": [{"quantity": "binding per atom, against lone adatoms, in eV"}, {"quantity": "energy per atom over the bulk metal, in eV"}, {"quantity": "heaped less flat, for the whole cluster (positive if flat is lower), in eV", "methods_and_checks": ["Slab DFT in our DFT code, on the lowest flat and heaped clusters that a search with learned potentials and DFT found. Each semilocal method relaxed those, and any hybrid's or VASP's values are single points. A positive binding is a gain. One that breaks or much stretches a bond of the slab counts as reacted, and is used only where no other was found, or where most clusters react. A cluster is heaped if an atom sits on top of others, or stands over 1.2 Å above one and clearly further from the slab, so an upright one counts. Any other is called flat, and can be tilted, puckered or even three-dimensional. Either may be a saddle. This method missed our own marks against measurements. In r²SCAN+rVV10, dimers' binding on metals had a median error of 47% (0.09 eV; always guessing the measured median gives 34%), too strong in 6 of 14, with the right sign in 10 of 11 changes over 0.1 eV. Lone atoms' binding, nearly all on metals, had a median error of 26% (0.53 eV; always guessing the measured median gives 15%), too strong in 21 of 26, with the right sign in 48 of 62 changes over 0.1 eV. Whether the flat cluster of six is the lower gave the observed wetting in 50 of 59 pairs, and wrongly said 'wets' in 9 and 'does not wet' in 0, while guessing that metals alone are wetted gets 50. No nitride, silica or passivated face was among these. The search can miss a form's lowest cluster, and the slab, its mesh or a sheet's cell can be too small. A search of twice the effort from another seed, on 25 random pairs whose surface mostly stays intact, ended over 0.1 eV lower for 8 of 129 structures and as much higher for 1 (by at most 1.2 eV, or 11% of that one's binding against free atoms). It found 6 forms that the first hadn't, and missed 3. With a denser mesh (and a metal one layer thicker) or a wider sheet, the binding per atom of 12 clusters of four against free atoms moved by at most 0.09 eV (2%). Heaped less flat moved by at most 0.11 eV (10% of its mean size), but for one case whose new search missed the lowest heap, by 2.0 eV."], "members": [{"member": "Ag(111)", "note": "Its own record lists doubts.", "r²SCAN+rVV10": 2.19, "RPBE": 1.54, "PBEsol": 2.08}, {"member": "Al(111)", "note": "Its own record lists doubts.", "r²SCAN+rVV10": 3.85, "RPBE": 3.32, "PBEsol": 3.9}, {"member": "Co(0001)", "RPBE": 2.31, "r²SCAN+rVV10": 3.15}, {"member": "Cu(100)", "note": "Its own record lists doubts.", "r²SCAN+rVV10": 2.92, "RPBE": 2.21, "PBEsol": 2.85}, {"member": "Cu(111)", "note": "Its own record lists doubts.", "r²SCAN+rVV10": 2.73, "RPBE": 2.03, "PBEsol": 2.62}, {"member": "Ir(111)", "note": "Its own record lists doubts.", "r²SCAN+rVV10": 2.64, "RPBE": 1.96, "PBEsol": 2.54}, {"member": "Mo(110)", "note": "Its own record lists doubts.", "r²SCAN+rVV10": 3.78, "RPBE": 3.08, "PBEsol": 3.71}, {"member": "Pt(111)", "note": "Its own record lists doubts.", "r²SCAN+rVV10": 2.32, "RPBE": 1.62, "PBEsol": 2.16}, {"member": "Rh(111)", "note": "Its own record lists doubts.", "PBEsol": 2.39, "r²SCAN+rVV10": 2.42, "RPBE": 1.78}, {"member": "Ru(0001)", "note": "Its own record lists doubts.", "r²SCAN+rVV10": 2.85, "RPBE": 2.21, "PBEsol": 2.83}, {"member": "Ru(0001), with a quarter layer of O in hcp hollows (2×2)", "note": "Its own record lists doubts.", "r²SCAN+rVV10": 2.48, "RPBE": 1.72, "PBEsol": 2.38}, {"member": "TiN(111), with a full layer of NH in the places of the next N", "note": "A reacted structure lies 1.0 eV lower in r²SCAN+rVV10. Its own record lists doubts.", "r²SCAN+rVV10": -0.65, "RPBE": -0.3, "PBEsol": -0.71}, {"member": "TiN(111), with a full layer of O in the places of the next N", "note": "A reacted structure lies 2.3 eV lower in r²SCAN+rVV10. Its own record lists doubts.", "r²SCAN+rVV10": 0.08, "RPBE": -0.39, "PBEsol": 0.12}, {"member": "W(110)", "note": "Its own record lists doubts.", "r²SCAN+rVV10": 4.0, "RPBE": 3.3, "PBEsol": 3.9}, {"member": "W(110), with half a layer of O in threefold hollows (2×1)", "note": "Its own record lists doubts.", "r²SCAN+rVV10": 3.2, "RPBE": 2.49, "PBEsol": 3.13}, {"member": "bare AlN(10-10)", "note": "Its own record lists doubts.", "r²SCAN+rVV10": 1.86, "PBEsol": 1.91, "rev-vdW-DF2": 1.74, "HSE06+D3(BJ)": 2.02}, {"member": "bare GaN(10-10)", "note": "Its own record lists doubts.", "r²SCAN+rVV10": 1.77, "PBEsol": 1.72, "rev-vdW-DF2": 1.66, "HSE06+D3(BJ)": 1.82}, {"member": "bare MgO(100)", "note": "Its own record lists doubts.", "r²SCAN+rVV10": -0.01, "PBEsol": -0.1, "rev-vdW-DF2": -0.19, "HSE06+D3(BJ)": 0.28}, {"member": "bare NiAl(110)", "r²SCAN+rVV10": 3.19, "RPBE": 2.65}, {"member": "bare RuAl(110)", "note": "Its own record lists doubts.", "PBEsol": 2.99, "r²SCAN+rVV10": 3.07, "RPBE": 2.45}, {"member": "bare RuO₂(110)", "note": "Its own record lists doubts.", "PBEsol": 2.07, "r²SCAN+rVV10": 1.77, "RPBE": 1.5}, {"member": "bare TaC(100)", "note": "Its own record lists doubts.", "r²SCAN+rVV10": 1.85, "RPBE": 1.17, "PBEsol": 1.96}, {"member": "bare TiC(100)", "note": "Its own record lists doubts.", "r²SCAN+rVV10": 2.48, "RPBE": 1.79, "PBEsol": 2.49}, {"member": "bare TiN(100)", "note": "Its own record lists doubts.", "r²SCAN+rVV10": 0.76, "RPBE": 0.27, "PBEsol": 0.46}, {"member": "bare WC(0001), ending in W", "note": "Its own record lists doubts.", "r²SCAN+rVV10": 4.2, "RPBE": 3.37, "PBEsol": 4.05}, {"member": "bare ZrN(100)", "note": "Its own record lists doubts.", "r²SCAN+rVV10": 1.19, "RPBE": 0.7, "PBEsol": 0.69}, {"member": "bare rutile TiO₂(110)", "note": "Its own record lists doubts.", "r²SCAN+rVV10": 1.4, "PBEsol": 1.03, "rev-vdW-DF2": 0.93, "HSE06+D3(BJ)": 1.28}, {"member": "bare wurtzite ZnO(10-10)", "note": "Its own record lists doubts.", "r²SCAN+rVV10": 1.06, "PBEsol": 0.91, "rev-vdW-DF2": 0.86, "HSE06+D3(BJ)": 1.06}, {"member": "bare α-Al₂O₃(0001)", "note": "Its flat form's atoms differ in height by 1.3 Å, so that form isn't a level layer. Its own record lists doubts.", "r²SCAN+rVV10": 0.73, "PBEsol": 0.73, "rev-vdW-DF2": 0.66, "HSE06+D3(BJ)": 0.7}, {"member": "bare β-Mo₂N(001)", "note": "A reacted structure lies 1.3 eV lower in PBEsol. Its own record lists doubts.", "PBEsol": 1.16, "r²SCAN+rVV10": 1.22, "RPBE": 0.69}, {"member": "bare β-Si₃N₄(0001)", "note": "Its own record lists doubts.", "r²SCAN+rVV10": 3.75, "HSE06+D3(BJ)": 3.84}, {"member": "graphene", "note": "Its own record lists doubts.", "r²SCAN+rVV10": -0.29, "PBEsol": -0.02, "rev-vdW-DF2": -0.16}, {"member": "hydroxylated monoclinic HfO₂(-111), with 2.3 terminal OH and 2.3 bridging OH per nm²", "note": "Its own record lists doubts.", "r²SCAN+rVV10": 0.7, "PBEsol": 0.72, "HSE06+D3(BJ)": 0.72}, {"member": "hydroxylated α-Al₂O₃(0001), with 15.3 bridging OH per nm²", "note": "Its own record lists doubts.", "r²SCAN+rVV10": -0.78, "PBEsol": -0.75, "rev-vdW-DF2": -0.89, "HSE06+D3(BJ)": -0.55}, {"member": "monolayer 1T-PtSe₂", "note": "A reacted structure lies 0.3 eV lower in r²SCAN+rVV10. Its own record lists doubts.", "r²SCAN+rVV10": 1.04, "PBEsol": 1.34, "rev-vdW-DF2": 1.03, "HSE06+D3(BJ)": 1.42}, {"member": "monolayer MoSe₂", "note": "Its flat form's atoms differ in height by 0.9 Å, so that form isn't a level layer. Its own record lists doubts.", "r²SCAN+rVV10": 0.35, "PBEsol": 0.48, "rev-vdW-DF2": 0.35, "HSE06+D3(BJ)": 0.78}, {"member": "monolayer MoS₂", "note": "Its own record lists doubts.", "r²SCAN+rVV10": 0.69, "PBEsol": 1.05, "rev-vdW-DF2": 0.67, "HSE06+D3(BJ)": 1.1}, {"member": "monolayer MoTe₂", "note": "Its own record lists doubts.", "r²SCAN+rVV10": 0.85, "PBEsol": 1.03, "rev-vdW-DF2": 0.73, "HSE06+D3(BJ)": 1.46}, {"member": "monolayer WSe₂", "note": "Its flat form's atoms differ in height by 0.9 Å, so that form isn't a level layer. Its own record lists doubts.", "r²SCAN+rVV10": 0.17, "PBEsol": 0.33, "rev-vdW-DF2": 0.2, "HSE06+D3(BJ)": 0.61}, {"member": "monolayer WS₂", "note": "Its own record lists doubts.", "r²SCAN+rVV10": 0.5, "PBEsol": 0.69, "rev-vdW-DF2": 0.52, "HSE06+D3(BJ)": 0.89}, {"member": "monolayer h-BN", "note": "Its own record lists doubts.", "r²SCAN+rVV10": -0.43, "PBEsol": -0.33, "rev-vdW-DF2": -0.48, "HSE06+D3(BJ)": -0.21}, {"member": "θ-TaN(0001), with a full layer of NH in the places of the next N", "note": "A reacted structure lies 1.5 eV lower in PBEsol. Its own record lists doubts.", "PBEsol": -0.75}]}]}